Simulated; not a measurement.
{"formula": "La3Pd2CuAl3", "space_group": "P-62m", "property": "Bader charges", "method": {"name": "r²SCAN, with Bader's analysis of the density", "program": "our DFT code", "known_error": "In our tests on over 100 crystals, our DFT code's and VASP's mean charges of an element differed by 0.01 e in the median, and by about 0.3 e at most, in perchlorates, where our DFT code's match a calculation with all the electrons."}, "notes": ["A Bader charge is not an oxidation state: in a salt it's usually smaller, and in an alloy it also counts how the atoms share the space.", "Our own script averages the atoms' charges, and gives any maximum of the density on a bond between two like atoms of a non-metal or metalloid to those atoms.", "Electrons between the atoms, as in an electride, count as an atom's unless the density has a maximum there."], "structure": {"cell": {"a": 7.361, "c": 4.187}, "sites": [["La", "3f", 0.4181, 0, 0], ["Pd", "2d", "1/3", "2/3", 0.5], ["Cu", "1a", 0, 0, 0], ["Al", "3g", 0.7793, 0, 0.5]], "relaxed_in": "r²SCAN", "starting_structure": "a guess, made by putting other elements into another crystal's structure, and relaxing or resizing it with learned potentials"}, "values": {"mean_charges_e": {"La": 1.37, "Pd": -1.45, "Cu": -1.66, "Al": 0.16}, "mean_basin_volumes_Å3": {"La": 22.2, "Pd": 25.9, "Cu": 22.8, "Al": 18.5}}, "ground_state": {"method": "r²SCAN", "program": "our DFT code", "energy_above_hull_meV_per_atom": 0, "magnetic_order": "none"}, "run_times": {"this_property": ["Our DFT code, r²SCAN single point with Bader charges (9 atoms, 588 k-points): 40 s on 4 vCPUs (AMD EPYC)."]}}